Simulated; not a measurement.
{"formula": "Rb6ScSe4", "space_group": "P6_3mc", "property": "Bader charges", "method": {"name": "r²SCAN+rVV10, with Bader's analysis of the density", "program": "our DFT code", "known_error": "In our tests on over 100 crystals, our DFT code's and VASP's mean charges of an element differed by 0.01 e in the median, and by about 0.3 e at most, in perchlorates, where our DFT code's match a calculation with all the electrons."}, "notes": ["Sites are numbered by element in the order of the structure's list, and are given only where an element's atoms differ by 0.05 e or more.", "A Bader charge is not an oxidation state: in a salt it's usually smaller, and in an alloy it also counts how the atoms share the space.", "Our own script averages the atoms' charges, and gives any maximum of the density on a bond between two like atoms of a non-metal or metalloid to those atoms.", "Electrons between the atoms, as in an electride, count as an atom's unless the density has a maximum there."], "values": {"mean_charges_e": {"Rb": 0.72, "Sc": 1.7, "Se": -1.45}, "charges_of_unlike_sites_e": {"Rb1": 0.68, "Rb2": 0.77}, "mean_basin_volumes_Å3": {"Rb": 33.6, "Sc": 12.3, "Se": 48.9}, "electrons_outside_the_atoms_per_formula_unit": 0.23}, "structure": {"cell": {"a": 10.92, "c": 8.157}, "sites": [["Rb", "6c", 0.1343, 0.8657, 0], ["Rb", "6c", 0.4706, 0.5294, 0.308], ["Sc", "2b", "1/3", "2/3", 0.7048], ["Se", "2b", "1/3", "2/3", 0.021], ["Se", "6c", 0.2048, 0.7952, 0.602]], "relaxed_in": "r²SCAN+rVV10", "starting_structure": "a guess, made by putting other elements into another crystal's structure, and relaxing or resizing it with learned potentials"}, "ground_state": {"method": "r²SCAN+rVV10", "program": "our DFT code", "energy_above_hull_meV_per_atom": 0, "magnetic_order": "none"}, "notes_on_the_results": {"notes": ["The density has maxima away from the nuclei, whose 0.23 electrons per formula unit belong to no atom.", "The basins leave out 3% of the cell, where the density is under 0.001 electrons per bohr³ or belongs to no atom.", "The remaining notes are on the crystal's structure and ground state.", "The ground state's Fermi level lies about 0.8 eV above a gap of about 2.3 eV, with 2 electrons between them for every 22 atoms."]}, "run_times": {"this_property": ["Our DFT code, r²SCAN+rVV10 single point with Bader charges (22 atoms, 150 k-points): 64 s on 16 vCPUs (Intel Xeon)."]}}